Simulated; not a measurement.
{"series": "Adsorption of the hydrides of Si, P, S and Cl on TiN(111), with a full layer of O in the places of the next N, and H on one O in three", "what_changes": "the element", "about": "These values are gathered from the members' own records, and the series may have further members that aren't given here. A pair of members is compared in the methods that have both. The methods disagree on it if two put it in opposite orders, each by more than any stated margin, and it's otherwise too close to tell if one is within that margin. Signs are counted likewise. A percentage is null where the mean size is within the margin. Agreement between methods doesn't show that they're right.", "quantities": [{"quantity": "adsorption energy, in eV", "methods_and_checks": ["Plane-wave PAW DFT, with one adsorbate in a periodic slab's cell. A learned potential proposed the poses, r²SCAN+rVV10 relaxed the best, and the other functionals took its lowest structure, which they relaxed again on metals and left as it was elsewhere, so another form may be lower in them. Each value is for the lowest structure found in which the adsorbate stays whole, counted from the clean slab and the free adsorbate, and is negative for binding. A member that reacted in every start, or in effect in its lowest structure, is missing. Reactions weren't searched for and no barrier was calculated, so a member with no remark on a lower product may be only metastable too. Members can also differ in their cell, as each one's coverage shows, and unlike surfaces in their slab's thickness and in how fully they're ended."], "members": [{"member": "SiH4", "note": "1.1 per nm²; no bond to the surface; its class is unchecked against measurements", "r²SCAN+rVV10": -0.31, "rev-vdW-DF2": -0.29, "vdW-DF2": -0.32}, {"member": "PH3", "note": "1.1 per nm²; no bond to the surface; its class is unchecked against measurements", "r²SCAN+rVV10": -0.36, "rev-vdW-DF2": -0.34, "vdW-DF2": -0.33}, {"member": "H2S", "note": "1.1 per nm²; hydrogen-bonded; its class is unchecked against measurements", "r²SCAN+rVV10": -0.5, "rev-vdW-DF2": -0.47, "vdW-DF2": -0.42}, {"member": "HCl", "note": "1.1 per nm²; hydrogen-bonded; its class is unchecked against measurements", "r²SCAN+rVV10": -0.58, "rev-vdW-DF2": -0.53, "vdW-DF2": -0.44}], "agreement": {"margin": 0.05, "all methods": {"on_each_member's_sign": {"agree": 4, "disagree": 0}, "on_each_pair's_order": {"agree": 4, "disagree": 0, "too_close_to_tell": 2}}, "rev-vdW-DF2 against r²SCAN+rVV10": {"on_each_member's_sign": {"agree": 4, "disagree": 0}, "on_each_pair's_order": {"agree": 5, "disagree": 0, "too_close_to_tell": 1}, "mean_difference": 0.03, "mean_absolute_difference_as_percent_of_the_mean_size": 6.9, "mean_absolute_difference_in_changes_between_members_as_percent_of_their_mean_size": 10.5}, "vdW-DF2 against r²SCAN+rVV10": {"on_each_member's_sign": {"agree": 4, "disagree": 0}, "on_each_pair's_order": {"agree": 4, "disagree": 0, "too_close_to_tell": 2}, "mean_difference": 0.06, "mean_absolute_difference_as_percent_of_the_mean_size": 14.9, "mean_absolute_difference_in_changes_between_members_as_percent_of_their_mean_size": 52.6}}}]}